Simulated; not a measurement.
{"series": "Local modes of C_O–Zr_Hf in polar orthorhombic HfO₂, by charge", "what_changes": "the charge", "about": "These values are gathered from the members' own records, and the series may have further members that aren't given here. A pair of members is compared in the methods that have both. The methods disagree on it if two put it in opposite orders, each by more than any stated margin, and it's otherwise too close to tell if one is within that margin. Signs are counted likewise. A percentage is null where the mean size is within the margin. Agreement between methods doesn't show that they're right.", "quantities": [{"quantity": "the harmonic wavenumber of the highest local vibrational mode of the defect's light atoms and their neighbours, in cm⁻¹", "methods_and_checks": ["Plane-wave PAW DFT in VASP, by finite displacements, in cells of 64 to 224 sites. Each method relaxes the defect itself, on one fixed lattice. A mode counts as local only outside the host's phonon bands, so a defect with none may still vibrate faster than one whose mode lies in a gap between them. Another method's value is for the mode that is highest in r²SCAN, though it may not be that method's own highest. It's r²SCAN's value times their ratio, which may be from a smaller cell or fewer k-points. A small v is a vacancy. For modes of heavier atoms, r²SCAN passed a check against 45 measured lines in semiconductors, with none in an oxide. It found no mode for one. Its harmonic values of the rest were 2.0% off on average and 9% at worst, and its changes between defects in one host were 8% off, with the right sign in 269 of the 270 that were over 3%. HSE06 was about 2% off, and PBEsol and RPBE 3 to 4% too low."], "members": [{"member": "-2", "note": "In r²SCAN it lies 9% above the host's phonon bands. The light atom with the largest share is C (81%), which is nearest to Hf at 2.08 Å and Zr at 2.09 Å.", "r²SCAN": 860.0, "HSE06": 861.0, "PBEsol": 838.0, "RPBE": 859.0}, {"member": "+1", "note": "In r²SCAN it lies 18% above the host's phonon bands. The light atom with the largest share is C (63%), which is nearest to O at 1.45 Å and Hf at 2.21 Å.", "r²SCAN": 927.0, "HSE06": 1007.0, "PBEsol": 961.0, "RPBE": 916.0}], "agreement": {"margin": 10.0, "all methods": {"on_each_member's_sign": {"agree": 2, "disagree": 0}, "on_each_pair's_order": {"agree": 1, "disagree": 0}}, "HSE06 against r²SCAN": {"on_each_member's_sign": {"agree": 2, "disagree": 0}, "on_each_pair's_order": {"agree": 1, "disagree": 0}, "mean_difference": 40.5, "mean_absolute_difference_as_percent_of_the_mean_size": 4.5, "mean_absolute_difference_in_changes_between_members_as_percent_of_their_mean_size": 117.9}, "PBEsol against r²SCAN": {"on_each_member's_sign": {"agree": 2, "disagree": 0}, "on_each_pair's_order": {"agree": 1, "disagree": 0}, "mean_difference": 6.0, "mean_absolute_difference_as_percent_of_the_mean_size": 3.1, "mean_absolute_difference_in_changes_between_members_as_percent_of_their_mean_size": 83.6}, "RPBE against r²SCAN": {"on_each_member's_sign": {"agree": 2, "disagree": 0}, "on_each_pair's_order": {"agree": 1, "disagree": 0}, "mean_difference": -6.0, "mean_absolute_difference_as_percent_of_the_mean_size": 0.7, "mean_absolute_difference_in_changes_between_members_as_percent_of_their_mean_size": 14.9}}}]}